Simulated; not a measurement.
{"material": "Imma BaAg₂(121) on P6₃/mmc Zr₂N₂S(0001)", "family": "metals on semiconductors and insulators", "design": {"substrate": "Zr2N2S", "film": "BaAg2", "fit": 1}, "method": "One abrupt interface between two stoichiometric slabs in vacuum, at 0 K, with the film strained to the substrate. Indices are on the axes of each space group's standard setting. Each crystal was relaxed beforehand in r²SCAN+rVV10 in VASP. The learned potential PET-MAD ranked its faces and endings, and with D3 chose the arrangement, and but for magnetic metals and some other magnets set the film's thinning and inner displacements and each slab's far face, which DFT holds as they are. r²SCAN+rVV10 in our DFT code (PAW, 480 eV, dipole correction) relaxed up to 6 Å on each side of the interface, and the same atoms of each slab alone, for up to three pairs of endings. The values are those of the pair with the highest work of separation less the cost of its two cuts, which is the potential's less what the bare slabs gain in DFT. Band edges are those of the unstrained bulk crystals in HSE06, plus any spin–orbit shift from r²SCAN in VASP, lined up by the atoms' potentials in each slab's middle, and followed to the interface along any field there.", "check_against_measurements": {"summary": "The barriers were compared with published measurements on 249 pairs, whatever face was measured and with a pair's two barriers related by its measured gap, and were 0.45 eV off for electrons and 0.53 for holes (root mean square), with the largest misses on wide gaps. Their differences between two substrates under one metal beat predicting none, though for electrons only narrowly without the gaps of over 5 eV, but those between two metals on one substrate didn't: they were 0.44 eV off against 0.38, though 70% of those measured at 0.2 eV or more had the right sign. The works were compared with those of 62 pairs, mostly from liquid drops on ceramics or glass and then raised by 28% (the median by which the solid metals' calculated surface energies exceed their liquids' measured surface tensions), and were 0.76 J/m² too high on average, most of all on nitrides, SiC and diamond, and their differences were worse than predicting none (1.04 against 0.54 J/m²). The dipole is unchecked. Where two metals' barriers were calculated to differ by 0.65 eV or more, the measured difference was typically a third of that, so a ranking of metals is the calculation's, and may not hold in real contacts. The 25 electron barriers that were calculated at 0.6 eV or less, with 1.5 eV or more for holes, were 0.5 eV too low on average. About a fifth of the library was added after this comparison: most of its magnets, ordered alloys and semimetals, every crystal of over 24 atoms, and those with Pr, Nd or a noble gas. Eleven electron barriers with those metals, seven of them Cr's, were then 0.77 eV off, or 0.43 without Cr on BN, which was 2.2 eV too low. Three more were stopped unfinished.", "properties": {"electron barrier": {"bar": "missed, with an error in a change of substrate of 0.63 eV, against a bar of 0.40 and 1.31 for predicting no change", "least_change_taken_as_resolved": "0.65 eV"}, "hole barrier": {"bar": "missed, with an error in a change of substrate of 0.80 eV, against a bar of 0.40 and 1.71 for predicting no change", "least_change_taken_as_resolved": "0.8 eV"}}, "failed": {"a barrier's change between two metals on one substrate": "an error of 0.44 eV, against a bar of 0.40 and 0.38 for predicting no change", "work of separation": "an error in a change of 1.04 J/m², against a bar of 0.45 and 0.54 for predicting no change"}}, "known_limit": "Against measurements of liquid metals on crystals with a gap, this method's works of separation did worse than predicting no change. They are those of ideal, clean faces, and can be many times the measured ones, above all on diamond, SiC and nitrides.", "warnings": ["Nothing tests how far the two crystals would react in time, or whether this interface could be grown. Other faces, endings or oxygen contents can give very different values."], "caution": "Some of these results are doubtful; see the notes after them.", "substrate": {"formula": "Zr2N2S", "space_group": "P6_3/mmc", "lattice_lengths_A": [3.612, 3.612, 12.842], "face": "(0001)", "cells_in_the_ending": 1, "outer_planes_before_relaxing": "N, Zr at 0.4 Å, S at 2.3 Å", "on_the_relaxed_bare_face": "each element's outermost atom lies at a depth of 0.0 Å for N, 0.5 Å for Zr and 2.4 Å for S", "hse06_gap_eV": 1.43, "r2scan_rvv10_gap_without_spin_orbit_coupling_eV": 0.88, "spin_orbit_coupling_included": true, "bare_ionisation_energy_eV": 5.73, "bare_electron_affinity_eV": 4.3}, "film": {"formula": "BaAg2", "space_group": "Imma", "lattice_lengths_A": [4.95, 7.989, 8.359], "face": "(121)", "cells_in_the_ending": 1, "outer_planes_before_relaxing": "Ag, Ba₂Ag₂ at 0.8 Å, Ag at 1.6 Å, Ag at 2.9 Å", "on_the_relaxed_bare_face": "each element's outermost atom lies at a depth of 0.0 Å for Ag and 0.2 Å for Ba", "note": "The lattice lengths are the unstrained crystal's, and the bare levels the strained film's.", "bare_work_function_eV": 2.62}, "fit": "1 cell of BaAg₂(121) on 5 of Zr₂N₂S(0001), with [1-11] along [1-100], in 56.5 Å² and 124 atoms; the film is strained by +2.4% and −2.8% in the plane and +0.2% along its normal", "values": {"electron_barrier_eV": -0.19, "hole_barrier_eV": 1.63, "work_of_separation_J_per_m2": 0.96, "shortest_distance_across_A": 2.29, "interface_dipole_eV": -1.48}, "standard_errors": {"electron_barrier_eV": 0.2, "hole_barrier_eV": 0.2, "interface_dipole_eV": 0.2}, "definitions": {"electron_barrier_eV": "The substrate's conduction edge less the Fermi level.", "hole_barrier_eV": "The Fermi level less the substrate's valence edge.", "work_of_separation_J_per_m2": "The energy to part the interface into two relaxed slabs, with the film still strained.", "shortest_distance_across_A": "The shortest distance between an atom of the substrate and one of the film.", "interface_dipole_eV": "How far joining raises the film's levels against the substrate's, from where a common vacuum level puts them.", "standard_errors": "Rough allowances for tied endings, a field in a slab, charge in r²SCAN's bands or a semimetal's gap on the k-mesh. They aren't statistical, and leave out the method's own error."}, "search": ["the learned potential PET-MAD, with D3's dispersion, relaxed 32 placings, and has a work of separation of 1.11 J/m² for this one", "Zr₂N₂S ends, before relaxing and in one cell of its face, in N, Zr at 0.4 Å, S at 2.3 Å", "BaAg₂ ends, before relaxing and in one cell of its face, in Ag, Ba₂Ag₂ at 0.8 Å, Ag at 1.6 Å, Ag at 2.9 Å"], "other_endings": [], "bonding": "shortest distance across 2.29 Å (Ag–N, the film's atom first); contacts within 1.17 times their covalent radii and 0.7 Å of both atoms' shortest: Ag–N 1.8 per nm² at 2.29 Å, Ba–N 3.5 per nm² at 2.75–2.76 Å, Ag–Zr 1.8 per nm² at 3.21 Å", "structure": {"cell_A": [[0.0, 6.256, 0.0], [-9.029, -3.128, 0.0], [0.0, 0.0, 50.4]], "symbols": "N Zr S Zr N N Zr S Zr N N Zr S Zr N N Zr S Zr N N Zr S Zr N N Zr S Zr N N Zr S Zr N N Zr S Zr N N Zr S Zr N N Zr S Zr N N Zr S Zr N N Zr S Zr N N Zr S Zr N N Zr S Zr N N Zr S Zr N N Zr S Zr N N Zr S Zr N N Zr S Zr N N Zr S Zr N N Zr S Zr N Ag Ag Ba Ba Ag Ag Ag Ag Ba Ba Ag Ag Ag Ag Ba Ba Ag Ag Ag Ag Ba Ba Ag Ag", "substrate_atoms": 100, "positions_from_the_learned_potential_A": [[-5.42, 1.05, 7.21], [-7.22, 2.09, 7.75], [-7.22, 0.0, 9.62], [-7.23, 2.09, 11.52], [-5.42, 1.04, 11.95], [-7.22, 2.09, 13.69], [-5.42, 1.04, 14.14], [-7.22, -0.0, 16.03], [-5.42, 1.04, 17.93], [-7.22, 2.09, 18.37], [-5.42, 1.04, 20.12], [-7.22, 2.09, 20.56], [-7.22, -0.0, 22.45], [-7.22, 2.09, 24.35], [-5.42, 1.04, 24.79], [-7.22, 2.08, 26.55], [-5.42, 1.05, 26.94], [-7.23, -0.01, 28.92], [-5.41, 1.05, 30.72], [-7.25, 2.09, 31.23], [-1.8, 1.05, 7.21], [-3.61, 2.09, 7.75], [-3.61, 0.0, 9.62], [-3.61, 2.09, 11.52], [-1.81, 1.04, 11.95], [-3.61, 2.09, 13.69], [-1.81, 1.04, 14.14], [-3.61, -0.0, 16.03], [-1.81, 1.04, 17.93], [-3.61, 2.09, 18.37], [-1.81, 1.04, 20.12], [-3.61, 2.09, 20.56], [-3.61, -0.0, 22.45], [-3.61, 2.09, 24.35], [-1.81, 1.04, 24.79], [-3.61, 2.08, 26.55], [-1.8, 1.04, 26.93], [-3.63, -0.03, 28.92], [-1.84, 1.03, 30.62], [-3.59, 2.05, 31.29], [-3.61, 4.18, 7.21], [-5.42, -1.04, 7.75], [-5.42, 3.13, 9.62], [-5.42, -1.04, 11.52], [-3.61, 4.17, 11.95], [-5.42, -1.04, 13.69], [-3.61, 4.17, 14.14], [-5.42, 3.13, 16.03], [-3.61, 4.17, 17.93], [-5.42, -1.04, 18.37], [-3.61, 4.17, 20.12], [-5.42, -1.04, 20.56], [-5.42, 3.13, 22.45], [-5.42, -1.04, 24.35], [-3.61, 4.17, 24.79], [-5.42, -1.04, 26.55], [-3.61, 4.17, 26.94], [-5.4, 3.14, 28.92], [-3.61, 4.16, 30.8], [-5.44, -1.03, 31.38], [-7.22, -2.08, 7.21], [-9.03, -1.04, 7.75], [-9.03, -3.13, 9.62], [-0.0, 2.09, 11.52], [-7.22, -2.09, 11.95], [0.0, 2.09, 13.69], [-7.22, -2.09, 14.14], [0.0, 0.0, 16.03], [-7.22, -2.09, 17.93], [0.0, 2.09, 18.37], [-7.22, -2.09, 20.12], [0.0, 2.09, 20.56], [0.0, 0.0, 22.45], [0.0, 2.09, 24.35], [-7.22, -2.09, 24.79], [-9.03, -1.04, 26.55], [-7.22, -2.08, 26.94], [-0.01, 6.24, 28.89], [-7.22, -2.08, 30.68], [-0.01, 2.04, 31.36], [-9.03, 1.05, 7.21], [-1.8, 5.22, 7.75], [-1.81, 3.13, 9.62], [-1.81, 5.21, 11.52], [0.0, 4.17, 11.95], [-1.81, 5.21, 13.69], [0.0, 4.17, 14.14], [-1.81, 3.13, 16.03], [0.0, 4.17, 17.93], [-1.81, 5.21, 18.37], [0.0, 4.17, 20.12], [-1.81, 5.21, 20.56], [-1.81, 3.13, 22.45], [-1.81, 5.21, 24.35], [0.0, 4.17, 24.79], [-1.81, 5.21, 26.55], [-0.0, 4.18, 26.94], [-1.8, 3.15, 28.93], [-0.02, 4.15, 30.77], [-1.79, 5.25, 31.35], [-7.06, -2.23, 43.19], [-2.43, 5.19, 42.67], [-4.01, 2.23, 42.96], [-8.22, 0.98, 42.74], [-0.74, 1.1, 42.47], [-5.08, -0.87, 41.86], [-1.62, 3.21, 40.69], [-5.92, 1.11, 40.04], [-7.61, -1.94, 39.9], [-2.6, 0.12, 39.65], [-4.3, 3.4, 39.72], [-8.6, 1.2, 39.05], [-5.07, -0.9, 37.71], [-0.37, 0.04, 37.1], [-2.16, 3.34, 37.0], [-6.02, 2.21, 36.8], [-7.81, -0.74, 36.81], [-3.04, 0.25, 35.94], [-8.69, 1.23, 35.0], [-3.9, 2.27, 33.93], [-5.5, -0.88, 34.15], [-0.51, 1.26, 33.95], [-2.18, 4.52, 33.74], [-6.69, 2.28, 33.46]], "relaxed_positions_A": [[-5.42, 1.05, 7.21], [-7.22, 2.09, 7.75], [-7.22, 0.0, 9.62], [-7.23, 2.09, 11.52], [-5.42, 1.04, 11.95], [-7.22, 2.09, 13.69], [-5.42, 1.04, 14.14], [-7.22, 0.0, 16.03], [-5.42, 1.04, 17.93], [-7.22, 2.09, 18.37], [-5.42, 1.04, 20.12], [-7.22, 2.09, 20.56], [-7.22, 0.0, 22.45], [-7.22, 2.09, 24.35], [-5.42, 1.04, 24.79], [-7.22, 2.09, 26.55], [-5.42, 1.04, 26.95], [-7.22, 0.0, 28.92], [-5.39, 1.06, 30.76], [-7.25, 2.11, 31.23], [-1.8, 1.05, 7.21], [-3.61, 2.09, 7.75], [-3.61, 0.0, 9.62], [-3.61, 2.09, 11.52], [-1.81, 1.04, 11.95], [-3.61, 2.09, 13.69], [-1.81, 1.04, 14.14], [-3.61, 0.0, 16.03], [-1.81, 1.04, 17.93], [-3.61, 2.09, 18.37], [-1.81, 1.04, 20.12], [-3.61, 2.09, 20.56], [-3.61, 0.0, 22.45], [-3.61, 2.09, 24.35], [-1.81, 1.04, 24.79], [-3.61, 2.08, 26.55], [-1.8, 1.04, 26.94], [-3.63, -0.03, 28.92], [-1.82, 1.04, 30.61], [-3.57, 2.07, 31.27], [-3.61, 4.18, 7.21], [-5.42, -1.04, 7.75], [-5.42, 3.13, 9.62], [-5.42, -1.04, 11.52], [-3.61, 4.17, 11.95], [-5.42, -1.04, 13.69], [-3.61, 4.17, 14.14], [-5.42, 3.13, 16.03], [-3.61, 4.17, 17.93], [-5.42, -1.04, 18.37], [-3.61, 4.17, 20.12], [-5.42, -1.04, 20.56], [-5.42, 3.13, 22.45], [-5.42, -1.04, 24.35], [-3.61, 4.17, 24.79], [-5.42, -1.04, 26.55], [-3.61, 4.17, 26.96], [-5.39, 3.14, 28.92], [-3.59, 4.18, 30.84], [-5.42, -1.03, 31.39], [-7.22, -2.08, 7.21], [-9.03, -1.04, 7.75], [-9.03, -3.13, 9.62], [-0.0, 2.09, 11.52], [-7.22, -2.09, 11.95], [0.0, 2.09, 13.69], [-7.22, -2.09, 14.14], [0.0, 0.0, 16.03], [-7.22, -2.09, 17.93], [0.0, 2.09, 18.37], [-7.22, -2.09, 20.12], [0.0, 2.09, 20.56], [0.0, 0.0, 22.45], [0.0, 2.09, 24.35], [-7.22, -2.09, 24.79], [-9.03, -1.04, 26.55], [-7.22, -2.09, 26.95], [-0.0, 6.25, 28.88], [-7.21, -2.07, 30.69], [-0.01, 2.04, 31.34], [-9.03, 1.05, 7.21], [-1.8, 5.22, 7.75], [-1.81, 3.13, 9.62], [-1.81, 5.21, 11.52], [0.0, 4.17, 11.95], [-1.81, 5.21, 13.69], [0.0, 4.17, 14.14], [-1.81, 3.13, 16.03], [0.0, 4.17, 17.93], [-1.81, 5.21, 18.37], [0.0, 4.17, 20.12], [-1.81, 5.21, 20.56], [-1.81, 3.13, 22.45], [-1.81, 5.21, 24.35], [0.0, 4.17, 24.79], [-1.81, 5.22, 26.55], [0.0, 4.17, 26.95], [-1.79, 3.17, 28.92], [-0.0, 4.16, 30.79], [-1.78, 5.28, 31.35], [-7.1, -2.2, 43.21], [-2.48, 5.21, 42.69], [-4.05, 2.26, 42.98], [-8.26, 1.01, 42.75], [-0.78, 1.12, 42.49], [-5.12, -0.84, 41.87], [-1.66, 3.23, 40.7], [-5.97, 1.13, 40.06], [-7.65, -1.92, 39.91], [-2.65, 0.15, 39.66], [-4.35, 3.43, 39.74], [-8.64, 1.23, 39.07], [-5.12, -0.93, 37.72], [-0.38, 0.03, 37.08], [-2.16, 3.35, 36.97], [-6.05, 2.17, 36.8], [-7.84, -0.77, 36.8], [-3.06, 0.24, 35.99], [-8.7, 1.19, 34.98], [-3.92, 2.24, 33.86], [-5.51, -0.9, 34.15], [-0.55, 1.22, 33.91], [-2.17, 4.44, 33.7], [-6.7, 2.25, 33.44]], "largest_force_eV_per_A": 0.025}, "notes_on_the_results": {"warnings": ["The Fermi level has reached r²SCAN's own conduction band, whose carriers hold it back, so the barriers are less sure. The edges are read just behind the relaxed atoms.", "A negative barrier's size isn't reliable, since the edges were corrected after the charge had settled, and the k-mesh misses the band's extremum. It means that there is little or no barrier, and that the other is about the gap."]}, "run_times": ["structure search with the learned potential PET-MAD and D3 (124 atoms): 199 s on 16 vCPUs (AMD EPYC).", "r²SCAN+rVV10 potentials and edges of a bulk crystal in our DFT code (10 atoms): 8 s on 16 vCPUs (AMD EPYC).", "HSE06 band edges of a bulk crystal in our DFT code (10 atoms): 9 s on 16 vCPUs (AMD EPYC).", "r²SCAN+rVV10 relaxation of a slab in our DFT code, 3 runs (24 to 124 atoms): 41 to 633 s each on 16 vCPUs (Intel Xeon).", "r²SCAN+rVV10 single point of a slab in our DFT code, 3 runs (24 to 124 atoms): 47 to 385 s each on 16 vCPUs (Intel Xeon)."]}